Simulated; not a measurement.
{"property": "local vibrational modes of a defect", "host": "zinc-blende GaAs", "formula": "GaAs", "defect": "C on a site of As paired with Te on a site of As", "symbol": "C_As–Te_As", "charge": "0", "space_group_of_the_host": "F-43m", "series": ["Local modes of C on a site of As paired with another defect, in zinc-blende GaAs", "Local modes of C_As–Te_As in zinc-blende GaAs, by charge", "Local modes of C_As–Te_As(0) across hosts"], "method": "Every value is calculated by DFT, and not measured, in the plane-wave PAW program VASP 6.6.1, and is in the meta-GGA r²SCAN unless it's under another method's name. The cell has 64 sites, on the lattice of r²SCAN in our DFT code, with a shifted 2×2×2 k-mesh, a cutoff of 500 eV and the PAW files As_GW, C_GW_new, Ga_d_GW and Te_GW. Each run began with a rough one in PBEsol. The form and spin that it starts from were the lowest at this charge in HSE06, in a search of many sites, shapes and spins in our DFT code, on an earlier build, in which this charge is stable for some Fermi levels. That leaves out states whose carrier spreads into the host's bands. Such a search misses a lower form in about 4% of cases. r²SCAN relaxed that start, and moved the light atom (C#1) by ±0.02 Å along three axes. The other force constants began as the perfect supercell's in r²SCAN, with guessed springs for new bonds. Those that a local mode needs were then calculated, by further moves along it, until at least 95% of it lay along calculated moves. That analysis is by our own code. To compare methods, r²SCAN, the screened hybrid HSE06 and the GGAs PBEsol and RPBE were each set to relax the defect in a cell of 64 sites with one k-point, and to move it there along the highest of those modes, up to three (only the highest of a degenerate set), allowing for a small change in their shape. All keep that one lattice. Each method's own would change its values. There is no dispersion term, spin–orbit coupling, temperature or zero-point expansion of the lattice.", "lab_check": "For modes of heavier atoms, r²SCAN passed a check against 45 measured lines in semiconductors, with none in an oxide. It found no mode for one. Its harmonic values of the rest were 2.0% off on average and 9% at worst, and its changes between defects in one host were 8% off, with the right sign in 269 of the 270 that were over 3%. HSE06 was about 2% off, and PBEsol and RPBE 3 to 4% too low. Over both H and heavier atoms, 45 isotope shifts were 4.6% off. Most of the measured lines were read in abstracts, reviews and tables, and no mode in a gap of the host's bands was among them.", "known_error": "No larger cell was tried in this host. In silicon, a cell of this size with this k-mesh mostly gave wavenumbers up to 3% lower than one of 216 sites, and another structure for H beside Pt or Ag. Harder PAW files at 950 eV changed 115 defects' modes by 0.5% on average and 7% at most. Moving every atom changed three defects' by at most 0.2%. A mode near a band's edge can count as local in one cell and not in another, and one can be missed if it's weakly localised, above all in a gap, or if it lies mostly on a displaced neighbour. Under 1,000 cm⁻¹ HSE06's values, which come from its forces, are now and then rough. ", "definitions": "A local mode here lies outside the perfect crystal's phonon bands (over 1% above their top, or in a gap and 2.5% clear of them), and has at least 30% of its kinetic energy on the light atoms and their neighbours. The defect's other atoms may have modes of their own, which are given apart, and only where they were calculated and lie over 2% above the bands. The point group is that of the atoms within about 3 Å of the defect, to 0.05 Å. Modes that it makes degenerate are given as one, at their mean, since the cell's shape and its k-points can split them, and can lower the point group too. Wavenumbers are harmonic unless they're called anharmonic, and are for each element's commonest isotope. Whether a mode shows in infrared absorption or Raman scattering isn't calculated. A light atom's force constants and own wavenumbers are with every other atom held, along its three principal axes, and aren't lines of a spectrum. Its quartiles are those of the wavenumbers among which its kinetic energy along that axis is shared once all atoms move. Inside the host's bands these are rough, since they rest mostly on the perfect crystal's force constants, and are no sharp lines. A small v is a vacancy.", "structure_in_r²SCAN": {"shape": "One C lies on a 4-fold site of As, with 4 Ga at 2.03 to 2.06 Å. One Te lies on a 4-fold site of As, with 4 Ga at 2.67 to 2.76 Å. Those two atoms are 4.00 Å apart.", "point_group": "Cs", "atoms_Å": {"C#1": "0.000 0.000 0.000", "Ga#2": "1.098 -1.098 1.301", "Ga#3": "-1.172 -1.205 -1.184", "Ga#4": "1.204 1.172 -1.183", "Ga#5": "-1.189 1.188 1.186", "Te#6": "2.827 -2.826 0.016"}, "largest_force_left_eV/Å": 0.008}, "electrons_in_r²SCAN": {"net_spin_μB": 0, "least_gap_within_one_spin_at_the_k_point_eV": 1.62, "energies_of_other_net_spins_above_it_unrelaxed_with_64_sites_and_one_k_point_eV": {"2 μB": 1.58}}, "top_of_the_host's_phonon_bands_in_r²SCAN": "285 cm⁻¹, from the force constants of a perfect cell of 216 sites. Those lack the long-range field of the longest longitudinal optical waves, which may lie higher, or in a gap. Without that field a gap among the optical bands can also close, and a mode in it then isn't listed.", "local_modes": [{"r²SCAN_wavenumber_cm⁻¹": 589, "degeneracy": 1, "lies": "106% above the host's phonon bands", "motion": "It mainly stretches Ga#2–C#1.", "shares_of_its_kinetic_energy": {"C#1": 0.93, "Ga#2": 0.04}, "moves_for_a_longest_of_1": {"C#1": "-0.35 0.36 -0.86", "Ga#2": "0.05 -0.05 0.06"}, "changes_of_bonds_with_those_moves": {"C#1–Ga#2": 1.03, "C#1–Ga#4": -0.53, "C#1–Ga#3": -0.53}, "direction_of_C#1's_move": "24° from a ⟨111⟩ direction", "isotopes_in_r²SCAN": [{"change": "¹³C in place of ¹²C at C#1", "wavenumber_cm⁻¹": 567, "shift_cm⁻¹": -21.6}], "by_method_with_64_sites_and_one_k_point_cm⁻¹": {"r²SCAN": 581, "HSE06": 592, "PBEsol": 570, "RPBE": 577}, "methods'_range_as_%_of_their_mean": 3.6}, {"r²SCAN_wavenumber_cm⁻¹": 564, "degeneracy": 1, "lies": "98% above the host's phonon bands", "shares_of_its_kinetic_energy": {"C#1": 0.94, "Ga#3": 0.03, "Ga#4": 0.03}, "moves_for_a_longest_of_1": {"C#1": "0.70 0.71 0.01", "Ga#3": "-0.05 -0.05 -0.03", "Ga#4": "-0.05 -0.05 0.03"}, "changes_of_bonds_with_those_moves": {"C#1–Ga#4": -0.88, "C#1–Ga#3": 0.89}, "direction_of_C#1's_move": "1° from a ⟨110⟩ direction", "isotopes_in_r²SCAN": [{"change": "¹³C in place of ¹²C at C#1", "wavenumber_cm⁻¹": 543, "shift_cm⁻¹": -20.8}], "by_method_with_64_sites_and_one_k_point_cm⁻¹": {"r²SCAN": 574, "HSE06": 584, "PBEsol": 567, "RPBE": 574}, "methods'_range_as_%_of_their_mean": 3.1}, {"r²SCAN_wavenumber_cm⁻¹": 555, "degeneracy": 1, "lies": "94% above the host's phonon bands", "motion": "It mainly stretches Ga#5–C#1.", "shares_of_its_kinetic_energy": {"C#1": 0.94, "Ga#5": 0.04}, "moves_for_a_longest_of_1": {"C#1": "0.62 -0.60 -0.51", "Ga#5": "-0.05 0.05 0.05"}, "changes_of_bonds_with_those_moves": {"C#1–Ga#2": -0.37, "C#1–Ga#4": -0.34, "C#1–Ga#3": -0.32, "C#1–Ga#5": 1.09}, "direction_of_C#1's_move": "5° from a ⟨111⟩ direction", "isotopes_in_r²SCAN": [{"change": "¹³C in place of ¹²C at C#1", "wavenumber_cm⁻¹": 534, "shift_cm⁻¹": -20.4}], "by_method_with_64_sites_and_one_k_point_cm⁻¹": {"r²SCAN": 553, "HSE06": 563, "PBEsol": 543, "RPBE": 548}, "methods'_range_as_%_of_their_mean": 3.5}], "light_atoms_in_r²SCAN": [{"atom": "C#1", "neighbours_Å": {"Ga#2": 2.026, "Ga#4": 2.056, "Ga#3": 2.056, "Ga#5": 2.058}, "principal_axes": [{"axis": "0.35 -0.35 0.87", "force_constant_eV/Å²": 14.3, "own_wavenumber_cm⁻¹": 570, "quartiles_cm⁻¹": [590, 590, 590]}, {"axis": "0.70 0.71 0.01", "force_constant_eV/Å²": 13.2, "own_wavenumber_cm⁻¹": 547, "quartiles_cm⁻¹": [560, 560, 560]}, {"axis": "0.63 -0.61 -0.49", "force_constant_eV/Å²": 12.8, "own_wavenumber_cm⁻¹": 538, "quartiles_cm⁻¹": [550, 550, 550]}]}], "bonds_by_method_with_64_sites_and_one_k_point_Å": {"mean from C#1 to Ga#2, Ga#4, Ga#3 and Ga#5": {"r²SCAN": 2.048, "HSE06": 2.044, "PBEsol": 2.039, "RPBE": 2.043}}, "host_crystal": {"primitive_cell_Å": ["2.8340 -2.8341 0.0000", "-2.8340 0.0000 -2.8340", "2.8340 2.8341 0.0000"], "supercell_matrices": {"64 sites": [[2, 4, 2], [2, 0, 2], [2, 0, -2]]}}, "run_times": ["r²SCAN relaxation, force constants and local modes, in VASP, in the small cell, on a 2×2×2 k-mesh (64 atoms): 2,733 s on 32 vCPUs (AMD EPYC).", "r²SCAN relaxation and displacements, in VASP, in the small cell (64 atoms): 1,295 s on 16 vCPUs (AMD EPYC).", "HSE06 relaxation and displacements, in VASP, in the small cell (64 atoms): 1,675 s on 32 vCPUs (Intel Xeon).", "PBEsol relaxation and displacements, in VASP, in the small cell (64 atoms): 857 s on 16 vCPUs (Intel Xeon).", "RPBE relaxation and displacements, in VASP, in the small cell (64 atoms): 411 s on 16 vCPUs (Intel Xeon).", "r²SCAN single point at another spin, in VASP, in the small cell (64 atoms): 124 s on 32 vCPUs (Intel Xeon)."]}